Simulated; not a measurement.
{"formula": "TlZrPS5", "space_group": "P-1", "property": "band gap", "method": {"name": "HSE06, without phonons or spin–orbit coupling, but for the values that name the coupling", "program": "dft", "known_error": "In our tests on 150 semiconductors to which it gave 1 to 4 eV, HSE06 missed the measured gap by 0.3 eV on average, and was up to about 1 eV too narrow in ionic ones."}, "notes": ["HSE06's band edges were sought on its k-mesh, at points where the ground state's bands lie at or near their edges, and where its own levels pointed to a narrower gap. So a place that symmetry doesn't fix is usually taken from those bands, and is only rough.", "The change that spin–orbit coupling makes to the gap is from HSE06 made self-consistent with it.", "Coordinates of k are in the reciprocal axes of the conventional cell."], "structure": {"cell": {"a": 6.229, "b": 7.42, "c": 9.224, "alpha": 106.86, "beta": 97.42, "gamma": 91.41}, "sites": [["Tl", "2i", 0.2284, 0.1944, 0.4494], ["Zr", "2i", 0.0065, 0.7725, 0.0034], ["P", "2i", 0.2259, 0.6004, 0.2778], ["S", "2i", 0.1032, 0.4371, 0.8159], ["S", "2i", 0.1816, 0.9564, 0.8665], ["S", "2i", 0.2667, 0.6722, 0.504], ["S", "2i", 0.3575, 0.799, 0.1928], ["S", "2i", 0.3515, 0.3474, 0.1775]], "relaxed_in": "r²SCAN+rVV10", "starting_structure": "a guess, made by putting other elements into another crystal's structure, and relaxing or resizing it with learned potentials"}, "values": {"band_gap_eV": 2.42, "gap_type": "indirect", "valence_top_at": "near k = (0.43, −0.3, 0.17)", "conduction_bottom_at": "zone-boundary point k = (0, 0, 0.5)", "least_direct_gap_eV": 2.62, "least_direct_gap_at": "zone-boundary point k = (0, 0, 0.5)", "band_gap_with_spin_orbit_eV": 2.41, "least_direct_gap_with_spin_orbit_eV": 2.62}, "ground_state": {"method": "r²SCAN+rVV10", "program": "dft", "energy_above_hull_meV_per_atom": 0, "band_gap_eV": 1.87, "band_gap_with_spin_orbit_eV": 1.87, "magnetic_order": "none"}, "run_times": {"this_property": ["HSE06 single point with band energies, 2 runs (16 atoms): 11 s (12 k-points, bands at 2 k-points) and 14 s (24 k-points, bands at 6 k-points) on 16 vCPUs (AMD EPYC).", "HSE06+SOC single point with band energies (16 atoms, 12 k-points, bands at 2 k-points): 51 s on 16 vCPUs (AMD EPYC).", "Together these used 20 vCPU-minutes."]}}